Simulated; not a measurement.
{"series": "Ordered monolayers: R = ethyl; bare Rh(111); 4.02 molecules per nm²", "what_changes": "the head", "about": "These values are gathered from the members' own records, and the series may have further members that aren't given here. A pair of members is compared in the methods that have both. The methods disagree on it if two put it in opposite orders, each by more than any stated margin, and it's otherwise too close to tell if one is within that margin. Signs are counted likewise. A percentage is null where the mean size is within the margin. Agreement between methods doesn't show that they're right.", "quantities": [{"quantity": "the energy of the equation, per molecule, in eV", "methods_and_checks": ["Plane-wave PAW DFT in VASP 6.6.1, at 0 K with no vibrations. rev-vdW-DF2 relaxed the structures, and r²SCAN+rVV10, optB88-vdW and BEEF-vdW are single points on those. These calculations missed our marks against measured monolayers, as their changes of work function are off by 69 to 87%, mostly too negative, and their energies are unchecked. A second, harder search of 55 random layers found a packing over 0.1 eV lower for 3 of them, by up to 0.3 eV (16%). It moved their changes of work function, which depend strongly on the packing, by about 0.14 eV (12%) on average, and by up to 1.6 eV."], "members": [{"member": "R–COOH → RCOO* + ½ H₂", "rev-vdW-DF2": -1.02, "r²SCAN+rVV10": -1.2, "optB88-vdW": -1.17, "BEEF-vdW": -0.71}, {"member": "R–PO(OH)₂ → RPO₃H* + ½ H₂", "rev-vdW-DF2": -1.62, "r²SCAN+rVV10": -1.91, "optB88-vdW": -1.81, "BEEF-vdW": -1.08}, {"member": "R–SH → RS* + ½ H₂", "rev-vdW-DF2": -2.05, "r²SCAN+rVV10": -2.23, "optB88-vdW": -2.05, "BEEF-vdW": -1.59}], "agreement": {"margin": 0.1, "all methods": {"on_each_member's_sign": {"agree": 3, "disagree": 0}, "on_each_pair's_order": {"agree": 3, "disagree": 0}}, "r²SCAN+rVV10 against rev-vdW-DF2": {"on_each_member's_sign": {"agree": 3, "disagree": 0}, "on_each_pair's_order": {"agree": 3, "disagree": 0}, "mean_difference": -0.217, "mean_absolute_difference_as_percent_of_the_mean_size": 13.9, "mean_absolute_difference_in_changes_between_members_as_percent_of_their_mean_size": 10.7}, "optB88-vdW against rev-vdW-DF2": {"on_each_member's_sign": {"agree": 3, "disagree": 0}, "on_each_pair's_order": {"agree": 3, "disagree": 0}, "mean_difference": -0.113, "mean_absolute_difference_as_percent_of_the_mean_size": 7.2, "mean_absolute_difference_in_changes_between_members_as_percent_of_their_mean_size": 18.4}, "BEEF-vdW against rev-vdW-DF2": {"on_each_member's_sign": {"agree": 3, "disagree": 0}, "on_each_pair's_order": {"agree": 3, "disagree": 0}, "mean_difference": 0.437, "mean_absolute_difference_as_percent_of_the_mean_size": 27.9, "mean_absolute_difference_in_changes_between_members_as_percent_of_their_mean_size": 22.3}}}, {"quantity": "the change of work function, in eV", "methods_and_checks": ["Plane-wave PAW DFT in VASP 6.6.1, at 0 K with no vibrations. rev-vdW-DF2 relaxed the structures, and r²SCAN+rVV10, optB88-vdW and BEEF-vdW are single points on those. These calculations missed our marks against measured monolayers, as their changes of work function are off by 69 to 87%, mostly too negative, and their energies are unchecked. A second, harder search of 55 random layers found a packing over 0.1 eV lower for 3 of them, by up to 0.3 eV (16%). It moved their changes of work function, which depend strongly on the packing, by about 0.14 eV (12%) on average, and by up to 1.6 eV."], "members": [{"member": "R–COOH → RCOO* + ½ H₂", "rev-vdW-DF2": -1.57, "r²SCAN+rVV10": -1.51, "optB88-vdW": -1.51, "BEEF-vdW": -1.37}, {"member": "R–PO(OH)₂ → RPO₃H* + ½ H₂", "rev-vdW-DF2": -1.62, "r²SCAN+rVV10": -1.53, "optB88-vdW": -1.57, "BEEF-vdW": -1.41}, {"member": "R–SH → RS* + ½ H₂", "rev-vdW-DF2": -1.61, "r²SCAN+rVV10": -1.57, "optB88-vdW": -1.58, "BEEF-vdW": -1.41}], "agreement": {"margin": 0.3, "all methods": {"on_each_member's_sign": {"agree": 3, "disagree": 0}, "on_each_pair's_order": {"agree": 0, "disagree": 0, "too_close_to_tell": 3}}, "r²SCAN+rVV10 against rev-vdW-DF2": {"on_each_member's_sign": {"agree": 3, "disagree": 0}, "on_each_pair's_order": {"agree": 0, "disagree": 0, "too_close_to_tell": 3}, "mean_difference": 0.0633, "mean_absolute_difference_as_percent_of_the_mean_size": 4.0, "mean_absolute_difference_in_changes_between_members_as_percent_of_their_mean_size": null}, "optB88-vdW against rev-vdW-DF2": {"on_each_member's_sign": {"agree": 3, "disagree": 0}, "on_each_pair's_order": {"agree": 0, "disagree": 0, "too_close_to_tell": 3}, "mean_difference": 0.0467, "mean_absolute_difference_as_percent_of_the_mean_size": 2.9, "mean_absolute_difference_in_changes_between_members_as_percent_of_their_mean_size": null}, "BEEF-vdW against rev-vdW-DF2": {"on_each_member's_sign": {"agree": 3, "disagree": 0}, "on_each_pair's_order": {"agree": 0, "disagree": 0, "too_close_to_tell": 3}, "mean_difference": 0.203, "mean_absolute_difference_as_percent_of_the_mean_size": 12.7, "mean_absolute_difference_in_changes_between_members_as_percent_of_their_mean_size": null}}}]}